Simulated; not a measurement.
{"series": "Adsorption of CO2 on rutile SnO₂(110)", "what_changes": "how the surface is ended", "about": "These values are gathered from the members' own records, and the series may have further members that aren't given here. A pair of members is compared in the methods that have both. The methods disagree on it if two put it in opposite orders, each by more than any stated margin, and it's otherwise too close to tell if one is within that margin. Signs are counted likewise. A percentage is null where the mean size is within the margin. Agreement between methods doesn't show that they're right.", "quantities": [{"quantity": "adsorption energy, in eV", "methods_and_checks": ["Plane-wave PAW DFT, with one adsorbate in a periodic slab's cell. A learned potential proposed the poses, r²SCAN+rVV10 relaxed the best, and the other functionals took its lowest structure, which they relaxed again on metals and left as it was elsewhere, so another form may be lower in them. Each value is for the lowest structure found in which the adsorbate stays whole, counted from the clean slab and the free adsorbate, and is negative for binding. A member that reacted in every start, or in effect in its lowest structure, is missing. Reactions weren't searched for and no barrier was calculated, so a member with no remark on a lower product may be only metastable too. Members can also differ in their cell, as each one's coverage shows, and unlike surfaces in their slab's thickness and in how fully they're ended."], "members": [{"member": "bare rutile SnO₂(110)", "note": "0.8 per nm²; O bonded to the surface's Sn at 2.06 Å", "r²SCAN+rVV10": -0.8, "rev-vdW-DF2": -0.52, "RPBE-D3": -0.22, "HSE06-D3": -0.8, "ωB97M-V": -0.83}, {"member": "fluorinated rutile SnO₂(110), with 4.7 terminal F and 4.7 bridging F per nm²", "note": "0.8 per nm²; no bond to the surface; its class is unchecked against measurements", "r²SCAN+rVV10": -0.34, "rev-vdW-DF2": -0.22, "RPBE-D3": -0.2, "HSE06-D3": -0.29, "ωB97M-V": -0.33}, {"member": "hydroxylated rutile SnO₂(110), with 4.7 terminal OH and 4.7 bridging OH per nm²", "note": "0.8 per nm²; hydrogen-bonded; its class is unchecked against measurements", "r²SCAN+rVV10": -0.32, "rev-vdW-DF2": -0.24, "RPBE-D3": -0.24, "HSE06-D3": -0.3, "ωB97M-V": -0.32}], "agreement": {"margin": 0.05, "all methods": {"on_each_member's_sign": {"agree": 3, "disagree": 0}, "on_each_pair's_order": {"agree": 0, "disagree": 0, "too_close_to_tell": 3}}, "rev-vdW-DF2 against r²SCAN+rVV10": {"on_each_member's_sign": {"agree": 3, "disagree": 0}, "on_each_pair's_order": {"agree": 2, "disagree": 0, "too_close_to_tell": 1}, "mean_difference": 0.16, "mean_absolute_difference_as_percent_of_the_mean_size": 32.9, "mean_absolute_difference_in_changes_between_members_as_percent_of_their_mean_size": 41.7}, "RPBE-D3 against r²SCAN+rVV10": {"on_each_member's_sign": {"agree": 3, "disagree": 0}, "on_each_pair's_order": {"agree": 0, "disagree": 0, "too_close_to_tell": 3}, "mean_difference": 0.267, "mean_absolute_difference_as_percent_of_the_mean_size": 54.8, "mean_absolute_difference_in_changes_between_members_as_percent_of_their_mean_size": 104.2}, "HSE06-D3 against r²SCAN+rVV10": {"on_each_member's_sign": {"agree": 3, "disagree": 0}, "on_each_pair's_order": {"agree": 2, "disagree": 0, "too_close_to_tell": 1}, "mean_difference": 0.0233, "mean_absolute_difference_as_percent_of_the_mean_size": 4.8, "mean_absolute_difference_in_changes_between_members_as_percent_of_their_mean_size": 10.4}, "ωB97M-V against r²SCAN+rVV10": {"on_each_member's_sign": {"agree": 3, "disagree": 0}, "on_each_pair's_order": {"agree": 2, "disagree": 0, "too_close_to_tell": 1}, "mean_difference": -0.00667, "mean_absolute_difference_as_percent_of_the_mean_size": 2.7, "mean_absolute_difference_in_changes_between_members_as_percent_of_their_mean_size": 8.3}}}]}